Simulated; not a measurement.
{"material": "Fm-3m PtIn₂(110) on F-43m CdSe(110)", "family": "metals on semiconductors and insulators", "design": {"substrate": "CdSe F-43m", "film": "PtIn2", "fit": 1}, "method": "One abrupt interface between two stoichiometric slabs in vacuum, at 0 K, with the film strained to the substrate. Indices are on the axes of each space group's standard setting. Each crystal was relaxed beforehand in r²SCAN+rVV10 in VASP. The learned potential PET-MAD ranked its faces and endings, and with D3 chose the arrangement, and but for magnetic metals and some other magnets set the film's thinning and inner displacements and each slab's far face, which DFT holds as they are. r²SCAN+rVV10 in our DFT code (PAW, 480 eV, dipole correction) relaxed up to 6 Å on each side of the interface, and the same atoms of each slab alone, for up to three pairs of endings. The values are those of the pair with the highest work of separation less the cost of its two cuts, which is the potential's less what the bare slabs gain in DFT. Band edges are those of the unstrained bulk crystals in HSE06, plus any spin–orbit shift from r²SCAN in VASP, lined up by the atoms' potentials in each slab's middle, and followed to the interface along any field there.", "check_against_measurements": {"summary": "The barriers were compared with published measurements on 249 pairs, whatever face was measured and with a pair's two barriers related by its measured gap, and were 0.45 eV off for electrons and 0.53 for holes (root mean square), with the largest misses on wide gaps. Their differences between two substrates under one metal beat predicting none, though for electrons only narrowly without the gaps of over 5 eV, but those between two metals on one substrate didn't: they were 0.44 eV off against 0.38, though 70% of those measured at 0.2 eV or more had the right sign. The works were compared with those of 62 pairs, mostly from liquid drops on ceramics or glass and then raised by 28% (the median by which the solid metals' calculated surface energies exceed their liquids' measured surface tensions), and were 0.76 J/m² too high on average, most of all on nitrides, SiC and diamond, and their differences were worse than predicting none (1.04 against 0.54 J/m²). The dipole is unchecked. Where two metals' barriers were calculated to differ by 0.65 eV or more, the measured difference was typically a third of that, so a ranking of metals is the calculation's, and may not hold in real contacts. The 25 electron barriers that were calculated at 0.6 eV or less, with 1.5 eV or more for holes, were 0.5 eV too low on average. About a fifth of the library was added after this comparison: most of its magnets, ordered alloys and semimetals, every crystal of over 24 atoms, and those with Pr, Nd or a noble gas. Eleven electron barriers with those metals, seven of them Cr's, were then 0.77 eV off, or 0.43 without Cr on BN, which was 2.2 eV too low. Three more were stopped unfinished.", "properties": {"electron barrier": {"bar": "missed, with an error in a change of substrate of 0.63 eV, against a bar of 0.40 and 1.31 for predicting no change", "least_change_taken_as_resolved": "0.65 eV"}, "hole barrier": {"bar": "missed, with an error in a change of substrate of 0.80 eV, against a bar of 0.40 and 1.71 for predicting no change", "least_change_taken_as_resolved": "0.8 eV"}}, "failed": {"a barrier's change between two metals on one substrate": "an error of 0.44 eV, against a bar of 0.40 and 0.38 for predicting no change", "work of separation": "an error in a change of 1.04 J/m², against a bar of 0.45 and 0.54 for predicting no change"}}, "known_limit": "Against measurements of liquid metals on crystals with a gap, this method's works of separation did worse than predicting no change. They are those of ideal, clean faces, and can be many times the measured ones, above all on diamond, SiC and nitrides. Our DFT code often warns that a k-mesh, which is shifted off Γ, lacks the crystal's symmetry. For 107 bulk crystals with that warning, the HSE06 gaps were within 0.1 eV of VASP's. Its effect on the slabs is untested.", "warnings": ["Nothing tests how far the two crystals would react in time, or whether this interface could be grown. Other faces, endings or oxygen contents can give very different values."], "caution": "Some of these results are doubtful; see the notes after them.", "substrate": {"formula": "CdSe", "space_group": "F-43m", "lattice_lengths_A": [6.111, 6.111, 6.111], "face": "(110)", "cells_in_the_ending": 1, "outer_planes_before_relaxing": "CdSe, CdSe at 2.2 Å", "on_the_relaxed_bare_face": "each element's outermost atom lies at a depth of 0.0 Å for Se and 0.7 Å for Cd", "hse06_gap_eV": 1.39, "r2scan_rvv10_gap_without_spin_orbit_coupling_eV": 1.01, "spin_orbit_coupling_included": true, "bare_ionisation_energy_eV": 6.18, "bare_electron_affinity_eV": 4.79}, "film": {"formula": "PtIn2", "space_group": "Fm-3m", "lattice_lengths_A": [6.387, 6.387, 6.387], "face": "(110)", "cells_in_the_ending": 1, "outer_planes_before_relaxing": "PtIn₂, PtIn₂ at 2.3 Å", "on_the_relaxed_bare_face": "each element's outermost atom lies at a depth of 0.0 Å for In and 0.2 Å for Pt", "note": "The lattice lengths are the unstrained crystal's, and the bare levels the strained film's.", "bare_work_function_eV": 4.54}, "fit": "1 cell of PtIn₂(110) on 1 of CdSe(110), with [1-10] along [1-10], in 26.4 Å² and 40 atoms; the film is strained by −4.3% and −4.3% in the plane and +4.7% along its normal", "values": {"electron_barrier_eV": 0.01, "hole_barrier_eV": 1.38, "work_of_separation_J_per_m2": 0.99, "shortest_distance_across_A": 2.75, "interface_dipole_eV": -0.25}, "standard_errors": {"electron_barrier_eV": 0.2, "hole_barrier_eV": 0.2, "interface_dipole_eV": 0.2}, "definitions": {"electron_barrier_eV": "The substrate's conduction edge less the Fermi level.", "hole_barrier_eV": "The Fermi level less the substrate's valence edge.", "work_of_separation_J_per_m2": "The energy to part the interface into two relaxed slabs, with the film still strained.", "shortest_distance_across_A": "The shortest distance between an atom of the substrate and one of the film.", "interface_dipole_eV": "How far joining raises the film's levels against the substrate's, from where a common vacuum level puts them.", "standard_errors": "Rough allowances for tied endings, a field in a slab, charge in r²SCAN's bands or a semimetal's gap on the k-mesh. They aren't statistical, and leave out the method's own error."}, "search": ["the learned potential PET-MAD, with D3's dispersion, relaxed 32 placings, and has a work of separation of 1.09 J/m² for this one", "CdSe ends, before relaxing and in one cell of its face, in CdSe, CdSe at 2.2 Å", "PtIn₂ ends, before relaxing and in one cell of its face, in PtIn₂, PtIn₂ at 2.3 Å"], "other_endings": [], "bonding": "shortest distance across 2.75 Å (Pt–Cd, the film's atom first); contacts within 1.17 times their covalent radii and 0.7 Å of both atoms' shortest: Pt–Cd 3.8 per nm² at 2.75 Å, In–Se 7.6 per nm² at 2.77–3.02 Å, In–Cd 7.6 per nm² at 3.19 Å", "structure": {"cell_A": [[4.321, 0.0, 0.0], [0.0, 6.111, 0.0], [0.0, 0.0, 50.4]], "symbols": "Cd Se Cd Se Cd Se Cd Se Cd Se Cd Se Cd Se Cd Se Cd Se Cd Se Cd Se Pt In In Pt In In Pt In In Pt In In Pt In In Pt In In", "substrate_atoms": 22, "positions_from_the_learned_potential_A": [[0.0, 0.48, 7.88], [2.17, 1.69, 7.15], [2.17, 3.07, 9.37], [0.0, 4.6, 9.54], [0.01, 0.04, 11.7], [2.16, 1.57, 11.61], [2.16, 3.06, 13.8], [0.0, 4.58, 13.8], [0.0, 0.0, 15.96], [2.16, 1.53, 15.96], [2.16, 3.06, 18.12], [0.0, 4.58, 18.12], [0.0, 0.0, 20.28], [2.16, 1.53, 20.28], [2.16, 3.06, 22.44], [0.0, 4.58, 22.44], [4.32, 0.01, 24.58], [2.16, 1.52, 24.6], [2.15, 3.1, 26.71], [4.31, 4.6, 26.76], [4.31, 5.88, 29.05], [2.15, 1.51, 28.86], [2.13, 1.46, 43.01], [4.29, 5.98, 43.25], [4.3, 3.05, 43.25], [4.3, 4.52, 40.76], [2.14, 2.94, 40.76], [2.14, 6.1, 40.75], [2.14, 1.47, 38.41], [4.3, 5.99, 38.41], [4.3, 3.06, 38.4], [4.3, 4.51, 36.08], [2.14, 2.92, 36.02], [2.14, 0.01, 36.05], [2.14, 1.49, 33.62], [4.3, 6.02, 33.79], [4.3, 3.07, 33.69], [4.3, 4.58, 31.46], [2.14, 3.01, 31.18], [2.14, 6.09, 31.39]], "relaxed_positions_A": [[0.0, 0.48, 7.88], [2.17, 1.69, 7.15], [2.17, 3.07, 9.37], [0.0, 4.6, 9.54], [0.01, 0.04, 11.7], [2.16, 1.57, 11.61], [2.16, 3.06, 13.8], [0.0, 4.58, 13.8], [0.0, 0.0, 15.96], [2.16, 1.53, 15.96], [2.16, 3.06, 18.12], [0.0, 4.58, 18.12], [0.0, 0.0, 20.28], [2.16, 1.53, 20.28], [2.16, 3.06, 22.44], [0.0, 4.58, 22.44], [4.32, 0.01, 24.6], [2.16, 1.52, 24.59], [2.15, 3.1, 26.69], [4.31, 4.6, 26.77], [4.3, 5.92, 29.07], [2.15, 1.52, 28.83], [2.14, 1.47, 43.05], [4.3, 5.98, 43.29], [4.3, 3.06, 43.29], [4.3, 4.53, 40.8], [2.14, 2.95, 40.79], [2.14, 6.1, 40.79], [2.14, 1.47, 38.44], [4.3, 6.0, 38.44], [4.3, 3.06, 38.44], [4.3, 4.52, 36.09], [2.14, 2.91, 36.04], [2.14, 0.02, 36.08], [2.14, 1.46, 33.64], [4.3, 5.99, 33.79], [4.3, 3.06, 33.71], [4.3, 4.54, 31.45], [2.14, 2.94, 31.21], [2.14, 6.06, 31.41]], "largest_force_eV_per_A": 0.017}, "notes_on_the_results": {"warnings": ["The Fermi level has reached r²SCAN's own conduction band, whose carriers hold it back, so the barriers are less sure. The edges are read just behind the relaxed atoms."]}, "run_times": ["structure search with the learned potential PET-MAD and D3 (40 atoms): 96 s on 16 vCPUs (AMD EPYC).", "r²SCAN+rVV10 potentials and edges of a bulk crystal in our DFT code (2 atoms): 6 s on 16 vCPUs (Intel Xeon).", "HSE06 band edges of a bulk crystal in our DFT code (2 atoms): 11 s on 16 vCPUs (Intel Xeon).", "r²SCAN+rVV10 relaxation of a slab in our DFT code, 3 runs (18 to 40 atoms): 33 to 127 s each on 16 vCPUs (AMD EPYC, Intel Xeon).", "r²SCAN+rVV10 single point of a slab in our DFT code, 3 runs (18 to 40 atoms): 63 to 82 s each on 16 vCPUs (AMD EPYC, Intel Xeon)."]}